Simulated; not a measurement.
{"series": "Pairs of B on a site of Ga with a defect on a site of Ga in wurtzite GaN, at the charge -1", "what_changes": "the partner", "about": "These values are gathered from the members' own records, and the series may have further members that aren't given here. A pair of members is compared in the methods that have both. The methods disagree on it if two put it in opposite orders, each by more than any stated margin, and it's otherwise too close to tell if one is within that margin. Signs are counted likewise. A percentage is null where the mean size is within the margin. Agreement between methods doesn't show that they're right.", "quantities": [{"quantity": "the relaxation volume with the Fermi level tied to the valence band's edge, in Å³", "methods_and_checks": ["Plane-wave PAW DFT, from supercells' stresses, with each method on its own lattice. Against measurements, and as a share of their mean size, HSE06 missed the volumes of 12 dopants in Si, Ge, GaAs and diamond by 20% on average, the pressure shifts of 16 levels in Si, Ge, GaAs and InP by 19%, and the traceless dipoles of 6 defects in Si and diamond by 26%, with every clear sign right. Most of those levels' shifts are largely the band's own. No other host was checked, and so no oxide or nitride."], "members": [{"member": "Be on a site of Ga", "note": "In the search this pair lay above its separated parts at every Fermi level, so it isn't bound, and would last only while they can't move.", "HSE06": -20.0, "DD-r²SCAN": -19.2, "r²SCAN": -19.8}, {"member": "Ca on a site of Ga", "HSE06": 2.3, "DD-r²SCAN": 2.4, "r²SCAN": 2.1}, {"member": "Cd on a site of Ga", "HSE06": -5.0, "DD-r²SCAN": -4.6, "r²SCAN": -4.9, "HSEsol": -5.0}, {"member": "Fe on a site of Ga", "HSE06": -10.6, "DD-r²SCAN": -10.0, "r²SCAN": -10.2}, {"member": "Li on a site of Ga", "HSE06": -10.4, "DD-r²SCAN": -10.0, "r²SCAN": -10.9}, {"member": "Mg on a site of Ga", "HSE06": -10.4, "DD-r²SCAN": -9.9, "r²SCAN": -10.3}, {"member": "Mn on a site of Ga", "HSE06": -9.2, "DD-r²SCAN": -8.5, "r²SCAN": -9.4}, {"member": "Zn on a site of Ga", "HSE06": -11.5, "DD-r²SCAN": -11.1, "r²SCAN": -11.6}, {"member": "a vacancy of Ga", "HSE06": -9.8, "DD-r²SCAN": -9.6, "r²SCAN": -10.7}], "agreement": {"margin": 0.7, "all methods": {"on_each_member's_sign": {"agree": 9, "disagree": 0}, "on_each_pair's_order": {"agree": 28, "disagree": 0, "too_close_to_tell": 8}}, "DD-r²SCAN against HSE06": {"on_each_member's_sign": {"agree": 9, "disagree": 0}, "on_each_pair's_order": {"agree": 29, "disagree": 0, "too_close_to_tell": 7}, "mean_difference": 0.456, "mean_absolute_difference_as_percent_of_the_mean_size": 4.6, "mean_absolute_difference_in_changes_between_members_as_percent_of_their_mean_size": 4.3}, "r²SCAN against HSE06": {"on_each_member's_sign": {"agree": 9, "disagree": 0}, "on_each_pair's_order": {"agree": 28, "disagree": 0, "too_close_to_tell": 8}, "mean_difference": -0.122, "mean_absolute_difference_as_percent_of_the_mean_size": 3.0, "mean_absolute_difference_in_changes_between_members_as_percent_of_their_mean_size": 7.3}}}]}